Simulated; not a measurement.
{"subject": "Diffusion of Ru's own atoms along the coincidence interface of Ru(0001) with β-Si3N4(0001)", "series": ["Solutes and the host's own atoms diffusing along the coincidence interface of Ru(0001) with β-Si3N4(0001), in which the moving element changes", "Diffusion of the host's own atoms along interfaces of Ru (hcp), in which the liner or cap changes"], "method": "Plane-wave PAW r²SCAN, at a cutoff of 510 eV, with no spin–orbit coupling, zero-point energy, tunnelling or entropy. The periodic cell has 318 sites and one defect, 13.5 Å from its images. Its size is fixed, as are the atoms at its second interface, 12.5 Å away. The perfect crystal's cell has 96 sites, and meshes that are about as dense. A learned potential proposed the defect's forms and the hops between them, some of several atoms at once, from 4.5 Å into the Ru, where heights are negative, to 1.0 Å beyond the interface. An optimiser of ours then relaxed on r²SCAN's forces the forms that might be lowest, and the forms and saddles of the lowest routes, aiming at 0.03 eV/Å, on 2 k-points and with a Gaussian smearing of 0.25 eV. Those runs had no spin. Each relaxed hop was traced from end to end, in steps that move no atom by more than about 1 Å, so a short one may have no points but its ends and its top. No frequencies were calculated. Each energy is a single point on 16 k-points, with a search for lower electronic states, extrapolated from a smearing of 0.15 eV. There the program solves a few k-points and interpolates to the rest, and the search's trials take a coarser mesh. The other methods are such single points on r²SCAN's deciding structures, on 16 k-points, scaled to their own volume of Ru: PBEsol (480 eV, lengths × 0.9954) and RPBE (480 eV, lengths × 1.0116). Lengths, charges and moments are r²SCAN's. A route is a chain of hops that carries the defect on without end, at least partly along the named direction, and its migration barrier is its highest point over that defect's lowest form. An activation energy adds the cost of forming that defect, with the host's atoms taken from or given to the perfect crystal.", "known_errors": "In random cases without a gap, a second search, twice as hard and on another potential, changed the easiest direction's value by 0.03 eV on average (2% of the mean value), and by over 0.1 eV in 4 of 32, and the other direction's by 0.02 eV on average (1% of the mean value), and by over 0.1 eV in 3 of 32. In tests, mostly of metals' grain boundaries, a new search in a cell of about twice the area changed the easiest direction's value by 0.15 eV on average (8% of the mean value), and by over 0.1 eV in 7 of 12, and the other direction's by 0.13 eV on average (6% of the mean value), and by over 0.1 eV in 3 of 11. One ordered boundary or interface at 0 K isn't a real one, which is more disordered and has many routes.", "lab_check": "This sort missed its lab check, of activation energies along wires' interfaces. Differences between liners or caps were off by 0.39 eV, or 128% of their measured size. Real liners and caps are often amorphous, and ours are crystals.", "clean_interface": {"method": "r²SCAN", "surface_cells_of_wire_and_partner": [25, 3], "angle_between_their_shortest_lattice_vectors_deg": 30.0, "wire_strain_percent": 0, "partner_principal_strains_percent": [2.6, 2.6], "wire_thickness_A": 12.5, "partner_thickness_A": 12.0, "wire_atoms_in_a_full_layer": 25, "wire_atoms_added_at_the_interface": 0, "wires_outer_layers": [{"atoms": 25, "spacing_from_the_partners_first_layer_A": 2.01}], "pairs_across_the_interface": {"Ru-N": {"shortest_A": 2.09, "within_2.6_A": {"pairs_per_nm2": 11.4, "mean_A": 2.26}}, "Ru-Si": {"shortest_A": 2.3, "within_3.08_A": {"pairs_per_nm2": 17.1, "mean_A": 2.69}}}, "work_of_separation_J_m2": 2.63, "work_of_parting_one_layer_within_the_wire_J_m2": 5.14, "found_by": "learned potentials' searches over translations and the number of the wire's atoms, with the lowest forms relaxed in r²SCAN. The orientation and termination were chosen, and the interface was kept sharp."}, "in_the_perfect_crystal": [{"defect": "the Ru vacancy", "searched": {"PET-MAD": {"starts": 5, "forms": 1, "paths": 2}, "r²SCAN": {"forms": 1, "paths": 1}}, "forms": [{"form": "A", "emptiest_Ru_site_before_it_was_emptied": {"neighbours_A": {"Ru": [2.64, 2.64, 2.64, 2.64, 2.64, 2.64, 2.7, 2.7, 2.7, 2.7, 2.7, 2.7]}, "next_atom_beyond_those_A": 3.78, "Voronoi_volume_A3": 13.5}, "nearest_atom_to_that_site_now_A": 2.61, "over_the_lowest_form_eV": {"r²SCAN": 0.0}}], "formation_energy_eV": {"r²SCAN": 2.89, "PBEsol": 3.11, "RPBE": 2.72}, "main_hops": [{"hop": 1, "between_forms": ["A", "A"], "atoms_that_move_A": [["Ru", 2.68]], "Ru_at_the_top": {"neighbours_A": {"Ru": [2.39, 2.44, 2.44, 2.55, 2.8, 2.81, 2.81, 2.81]}, "next_atom_beyond_those_A": 3.48, "Voronoi_volume_A3": 16.7, "Bader_charge_e": 0.09}, "top_over_its_two_ends_eV": {"r²SCAN": [2.38, 2.38]}, "top_over_the_lowest_form_eV": {"r²SCAN": 2.38}}], "lowest_route_in_any_direction": {"hops_in_a_repeat": 1, "repeat_A": 2.7, "highest_hop": 1, "migration_barrier_eV": {"r²SCAN": 2.38, "PBEsol": 2.45, "RPBE": 2.19}}}, {"defect": "the Ru interstitial", "searched": {"PET-MAD": {"starts": 44, "forms": 4, "paths": 698}, "r²SCAN": {"forms": 3, "paths": 11, "further_tops_looked_at": 11}}, "forms": [{"form": "A", "Ru_atom_farthest_off_a_site": {"neighbours_A": {"Ru": [2.11, 2.21, 2.33, 2.38, 2.56, 2.64, 2.7, 2.8]}, "next_atom_beyond_those_A": 3.2, "Voronoi_volume_A3": 12.1, "from_the_nearest_Ru_site_A": 1.08, "Bader_charge_e": -0.03}, "host_atoms_well_off_their_sites": 2, "over_the_lowest_form_eV": {"r²SCAN": 0.0}}, {"form": "C", "Ru_atom_farthest_off_a_site": {"neighbours_A": {"Ru": [2.13, 2.13, 2.13]}, "next_atom_beyond_those_A": 2.67, "Voronoi_volume_A3": 11.5, "from_the_nearest_Ru_site_A": 1.56, "Bader_charge_e": 0.01}, "host_atoms_well_off_their_sites": 1, "over_the_lowest_form_eV": {"r²SCAN": 0.62}}], "formation_energy_eV": {"r²SCAN": 8.69, "PBEsol": 9.16, "RPBE": 8.12}, "main_hops": [{"hop": 1, "between_forms": ["A", "A"], "atoms_that_move_A": [["Ru", 0.69]], "Ru_at_the_top": {"neighbours_A": {"Ru": [2.11, 2.21, 2.33, 2.38, 2.56, 2.64, 2.7, 2.8]}, "next_atom_beyond_those_A": 3.2, "Voronoi_volume_A3": 12.1, "Bader_charge_e": -0.03}, "top": "Its higher end, as no barrier was found between the two.", "top_over_its_two_ends_eV": {"r²SCAN": [0.0, 0.0]}, "top_over_the_lowest_form_eV": {"r²SCAN": 0.0}}], "lowest_route_in_any_direction": {"hops_in_a_repeat": 6, "repeat_A": 12.79, "highest_hop": 1, "migration_barrier_eV": {"r²SCAN": 0.0, "PBEsol": 0.0, "RPBE": 0.0}}}], "at_the_interface": [{"defect": "the Ru vacancy", "searched": {"PET-MAD": {"starts": 50, "forms": 19, "paths": 76}, "r²SCAN": {"forms": 8, "paths": 7, "further_tops_looked_at": 2}}, "forms": [{"form": "A", "emptiest_Ru_site_before_it_was_emptied": {"height_A": -1.07, "neighbours_A": {"N": [2.23], "Si": [2.38], "Ru": [2.52, 2.59, 2.62, 2.65, 2.68, 2.7, 2.78, 2.82, 2.82]}, "next_atom_beyond_those_A": 3.02, "Voronoi_volume_A3": 13.0}, "nearest_atom_to_that_site_now_A": 2.14, "over_the_lowest_form_eV": {"r²SCAN": 0.0}}, {"form": "B", "emptiest_Ru_site_before_it_was_emptied": {"height_A": -1.03, "neighbours_A": {"Ru": [2.54, 2.54, 2.54, 2.61, 2.61, 2.61, 2.72, 2.72, 2.72]}, "next_atom_beyond_those_A": 3.2, "Voronoi_volume_A3": 15.0}, "nearest_atom_to_that_site_now_A": 2.51, "over_the_lowest_form_eV": {"r²SCAN": 0.05}}, {"form": "C", "emptiest_Ru_site_before_it_was_emptied": {"height_A": -1.02, "neighbours_A": {"Ru": [2.55, 2.57, 2.61, 2.61, 2.61, 2.62, 2.68, 2.82, 2.85], "N": [3.03, 3.07], "Si": [3.04]}, "next_atom_beyond_those_A": 3.55, "Voronoi_volume_A3": 15.1}, "nearest_atom_to_that_site_now_A": 2.52, "over_the_lowest_form_eV": {"r²SCAN": 0.1}}, {"form": "D", "emptiest_Ru_site_before_it_was_emptied": {"height_A": -1.01, "neighbours_A": {"N": [2.09], "Si": [2.44], "Ru": [2.54, 2.55, 2.62, 2.65, 2.68, 2.68, 2.77, 2.78, 2.87]}, "next_atom_beyond_those_A": 3.34, "Voronoi_volume_A3": 12.8}, "nearest_atom_to_that_site_now_A": 1.94, "over_the_lowest_form_eV": {"r²SCAN": 0.23}}, {"form": "E", "emptiest_Ru_site_before_it_was_emptied": {"height_A": -0.91, "neighbours_A": {"N": [2.38, 2.84], "Si": [2.49, 2.83], "Ru": [2.58, 2.6, 2.61, 2.68, 2.7, 2.71, 2.73, 2.83, 2.87]}, "next_atom_beyond_those_A": 3.63, "Voronoi_volume_A3": 13.4}, "nearest_atom_to_that_site_now_A": 2.47, "over_the_lowest_form_eV": {"r²SCAN": 0.3}}, {"form": "F", "emptiest_Ru_site_before_it_was_emptied": {"height_A": -0.96, "neighbours_A": {"N": [2.49], "Ru": [2.56, 2.62, 2.62, 2.63, 2.66, 2.68, 2.71, 2.82, 2.85], "Si": [2.62]}, "next_atom_beyond_those_A": 3.4, "Voronoi_volume_A3": 14.9}, "nearest_atom_to_that_site_now_A": 2.47, "over_the_lowest_form_eV": {"r²SCAN": 0.33}}, {"form": "G", "emptiest_Ru_site_before_it_was_emptied": {"height_A": -1.18, "neighbours_A": {"Si": [2.3], "Ru": [2.5, 2.52, 2.55, 2.63, 2.64, 2.65, 2.67, 2.69, 2.83]}, "next_atom_beyond_those_A": 3.07, "Voronoi_volume_A3": 13.3}, "nearest_atom_to_that_site_now_A": 2.18, "over_the_lowest_form_eV": {"r²SCAN": 0.68}}, {"form": "H", "emptiest_Ru_site_before_it_was_emptied": {"height_A": -3.13, "neighbours_A": {"Ru": [2.52, 2.6, 2.6, 2.62, 2.62, 2.63, 2.63, 2.68, 2.68, 2.69, 2.75, 2.78]}, "next_atom_beyond_those_A": 3.71, "Voronoi_volume_A3": 13.1}, "nearest_atom_to_that_site_now_A": 2.3, "over_the_lowest_form_eV": {"r²SCAN": 1.08}}], "formation_energy_eV": {"r²SCAN": 1.06, "PBEsol": 1.15, "RPBE": 0.94}, "main_hops": [{"hop": 1, "between_forms": ["C", "C"], "atoms_that_move_A": [["Ru", 2.58]], "Ru_at_the_top": {"height_A": -0.66, "neighbours_A": {"Ru": [2.36, 2.49, 2.57], "N": [2.42]}, "next_atom_beyond_those_A": 2.96, "Voronoi_volume_A3": 19.1, "Bader_charge_e": 0.31, "moment_muB": 1.19}, "top_over_its_two_ends_eV": {"r²SCAN": [1.45, 1.45]}, "top_over_the_lowest_form_eV": {"r²SCAN": 1.55}}, {"hop": 2, "between_forms": ["D", "F"], "atoms_that_move_A": [["Ru", 2.61]], "Ru_at_the_top": {"height_A": -0.77, "neighbours_A": {"N": [2.09], "Ru": [2.47, 2.52, 2.63, 2.82, 2.86], "Si": [2.79, 2.86]}, "next_atom_beyond_those_A": 3.38, "Voronoi_volume_A3": 16.9, "Bader_charge_e": 0.24, "moment_muB": 1.04}, "top_over_its_two_ends_eV": {"r²SCAN": [1.43, 1.33]}, "top_over_the_lowest_form_eV": {"r²SCAN": 1.66}}, {"hop": 3, "between_forms": ["A", "G"], "atoms_that_move_A": [["Ru", 2.49]], "Ru_at_the_top": {"height_A": -1.03, "neighbours_A": {"N": [2.26], "Si": [2.27], "Ru": [2.4, 2.5, 2.5, 2.74, 2.8]}, "next_atom_beyond_those_A": 2.96, "Voronoi_volume_A3": 15.4, "Bader_charge_e": -0.23}, "top_over_its_two_ends_eV": {"r²SCAN": [1.84, 1.16]}, "top_over_the_lowest_form_eV": {"r²SCAN": 1.84}}, {"hop": 4, "between_forms": ["A", "C"], "atoms_that_move_A": [["Ru", 2.77]], "Ru_at_the_top": {"height_A": -1.05, "neighbours_A": {"Si": [2.32], "Ru": [2.36, 2.41, 2.62, 2.66, 2.83], "N": [2.86]}, "next_atom_beyond_those_A": 3.04, "Voronoi_volume_A3": 17.1, "Bader_charge_e": -0.25, "moment_muB": 0.77}, "top_over_its_two_ends_eV": {"r²SCAN": [1.93, 1.83]}, "top_over_the_lowest_form_eV": {"r²SCAN": 1.93}}], "lowest_route_along_[2-1-10]": {"hops_in_a_repeat": 6, "repeat_A": {"[2-1-10]": 6.76, "[01-10]": 11.71}, "highest_hop": 4, "migration_barrier_eV": {"r²SCAN": 1.93, "PBEsol": 2.2, "RPBE": 1.84}}, "lowest_route_along_[01-10]": {"hops_in_a_repeat": 6, "repeat_A": {"[2-1-10]": 6.76, "[01-10]": 11.71}, "highest_hop": 4, "migration_barrier_eV": {"r²SCAN": 1.93, "PBEsol": 2.2, "RPBE": 1.84}}}, {"defect": "the Ru interstitial", "searched": {"PET-MAD": {"starts": 242, "forms": 23, "paths": 1065}, "r²SCAN": {"forms": 12, "paths": 12, "further_tops_looked_at": 18}}, "forms": [{"form": "A", "Ru_atom_farthest_off_a_site": {"height_A": 0.92, "neighbours_A": {"N": [2.05, 2.14]}, "next_atom_beyond_those_A": 2.39, "Voronoi_volume_A3": 14.0, "from_the_nearest_Ru_site_A": 2.31, "Bader_charge_e": 0.38}, "host_atoms_well_off_their_sites": 1, "over_the_lowest_form_eV": {"r²SCAN": 0.0}}, {"form": "B", "Ru_atom_farthest_off_a_site": {"height_A": 0.99, "neighbours_A": {"N": [2.1, 2.14, 2.4], "Si": [2.31], "Ru": [2.43, 2.6]}, "next_atom_beyond_those_A": 2.68, "Voronoi_volume_A3": 14.0, "from_the_nearest_Ru_site_A": 2.23, "Bader_charge_e": 0.36}, "host_atoms_well_off_their_sites": 1, "over_the_lowest_form_eV": {"r²SCAN": 0.03}}, {"form": "C", "Ru_atom_farthest_off_a_site": {"height_A": 0.9, "neighbours_A": {"N": [2.04, 2.13]}, "next_atom_beyond_those_A": 2.37, "Voronoi_volume_A3": 14.0, "from_the_nearest_Ru_site_A": 2.25, "Bader_charge_e": 0.4}, "host_atoms_well_off_their_sites": 2, "over_the_lowest_form_eV": {"r²SCAN": 0.26}}, {"form": "D", "Ru_atom_farthest_off_a_site": {"height_A": 0.99, "neighbours_A": {"N": [2.1, 2.18, 2.4], "Si": [2.36], "Ru": [2.46, 2.54, 2.56]}, "next_atom_beyond_those_A": 2.89, "Voronoi_volume_A3": 13.8, "from_the_nearest_Ru_site_A": 2.44, "Bader_charge_e": 0.27}, "host_atoms_well_off_their_sites": 1, "over_the_lowest_form_eV": {"r²SCAN": 0.46}}, {"form": "E", "Ru_atom_farthest_off_a_site": {"height_A": 0.38, "neighbours_A": {"N": [2.0, 2.13], "Ru": [2.2, 2.24]}, "next_atom_beyond_those_A": 2.48, "Voronoi_volume_A3": 12.4, "from_the_nearest_Ru_site_A": 1.86, "Bader_charge_e": 0.37}, "host_atoms_well_off_their_sites": 1, "over_the_lowest_form_eV": {"r²SCAN": 0.72}}, {"form": "F", "Ru_atom_farthest_off_a_site": {"height_A": 0.22, "neighbours_A": {"N": [2.08], "Ru": [2.25, 2.25, 2.25]}, "next_atom_beyond_those_A": 2.8, "Voronoi_volume_A3": 12.7, "from_the_nearest_Ru_site_A": 1.95, "Bader_charge_e": 0.37}, "host_atoms_well_off_their_sites": 1, "over_the_lowest_form_eV": {"r²SCAN": 0.9}}, {"form": "G", "Ru_atom_farthest_off_a_site": {"height_A": 0.7, "neighbours_A": {"N": [2.12, 2.12, 2.26, 2.46], "Ru": [2.3, 2.52, 2.61], "Si": [2.33, 2.46, 2.69]}, "next_atom_beyond_those_A": 3.2, "Voronoi_volume_A3": 11.0, "from_the_nearest_Ru_site_A": 2.13, "Bader_charge_e": 0.29}, "host_atoms_well_off_their_sites": 1, "over_the_lowest_form_eV": {"r²SCAN": 0.95}}, {"form": "H", "Ru_atom_farthest_off_a_site": {"height_A": 0.51, "neighbours_A": {"N": [2.1, 2.17, 2.2], "Ru": [2.3, 2.32], "Si": [2.46]}, "next_atom_beyond_those_A": 2.7, "Voronoi_volume_A3": 12.0, "from_the_nearest_Ru_site_A": 2.04, "Bader_charge_e": 0.43}, "host_atoms_well_off_their_sites": 1, "over_the_lowest_form_eV": {"r²SCAN": 1.41}}, {"form": "I", "Ru_atom_farthest_off_a_site": {"height_A": 0.24, "neighbours_A": {"N": [2.13, 2.21], "Ru": [2.29, 2.29, 2.45]}, "next_atom_beyond_those_A": 2.72, "Voronoi_volume_A3": 13.2, "from_the_nearest_Ru_site_A": 1.68, "Bader_charge_e": 0.34}, "host_atoms_well_off_their_sites": 1, "over_the_lowest_form_eV": {"r²SCAN": 1.75}}], "formation_energy_eV": {"r²SCAN": 1.77, "PBEsol": 1.83, "RPBE": 1.76}, "main_hops": [{"hop": 1, "between_forms": ["E", "E"], "atoms_that_move_A": [["Ru", 1.51]], "Ru_at_the_top": {"height_A": 0.29, "neighbours_A": {"N": [2.11, 2.29], "Ru": [2.21, 2.22, 2.46], "Si": [2.64]}, "next_atom_beyond_those_A": 2.88, "Voronoi_volume_A3": 12.5, "Bader_charge_e": 0.38}, "top_over_its_two_ends_eV": {"r²SCAN": [0.47, 0.47]}, "top_over_the_lowest_form_eV": {"r²SCAN": 1.2}}, {"hop": 2, "between_forms": ["I", "I"], "atoms_that_move_A": [["Ru", 0.95]], "Ru_at_the_top": {"height_A": 0.25, "neighbours_A": {"N": [2.07, 2.44], "Ru": [2.27, 2.27, 2.31]}, "next_atom_beyond_those_A": 2.78, "Voronoi_volume_A3": 13.4, "Bader_charge_e": 0.34}, "top_over_its_two_ends_eV": {"r²SCAN": [0.09, 0.09]}, "top_over_the_lowest_form_eV": {"r²SCAN": 1.84}}, {"hop": 3, "between_forms": ["A", "E"], "atoms_that_move_A": [["Ru", 2.45], ["Ru", 2.32], ["Ru", 1.89]], "Ru_at_the_top": {"height_A": -1.07, "neighbours_A": {"Ru": [2.32, 2.36, 2.37, 2.43, 2.56, 2.78], "Si": [2.56], "N": [2.91]}, "next_atom_beyond_those_A": 2.95, "Voronoi_volume_A3": 13.5, "Bader_charge_e": 0.02}, "top_over_its_two_ends_eV": {"r²SCAN": [1.88, 1.16]}, "top_over_the_lowest_form_eV": {"r²SCAN": 1.88}}, {"hop": 4, "between_forms": ["I", "A"], "atoms_that_move_A": [["Ru", 1.93], ["Ru", 1.66], ["Ru", 1.63]], "Ru_at_the_top": {"height_A": -1.11, "neighbours_A": {"N": [2.29], "Ru": [2.3, 2.36, 2.39, 2.4, 2.59, 2.71, 2.79], "Si": [2.74]}, "next_atom_beyond_those_A": 3.34, "Voronoi_volume_A3": 12.9, "Bader_charge_e": 0.18}, "top_over_its_two_ends_eV": {"r²SCAN": [0.5, 2.25]}, "top_over_the_lowest_form_eV": {"r²SCAN": 2.25}}], "lowest_route_along_[2-1-10]": {"hops_in_a_repeat": 6, "repeat_A": {"[2-1-10]": 6.76, "[01-10]": 11.71}, "highest_hop": 4, "migration_barrier_eV": {"r²SCAN": 2.25, "PBEsol": 2.37, "RPBE": 2.2}}, "lowest_route_along_[01-10]": {"hops_in_a_repeat": 6, "repeat_A": {"[2-1-10]": 6.76, "[01-10]": 11.71}, "highest_hop": 4, "migration_barrier_eV": {"r²SCAN": 2.25, "PBEsol": 2.37, "RPBE": 2.2}}}], "result": {"in the perfect crystal": {"carried_in_r²SCAN_by": "the Ru vacancy", "activation_energy_eV": {"r²SCAN": 5.27, "PBEsol": 5.57, "RPBE": 4.91}}, "along [2-1-10]": {"carried_in_r²SCAN_by": "the Ru vacancy", "activation_energy_eV": {"r²SCAN": 2.99, "PBEsol": 3.35, "RPBE": 2.78}}, "along [01-10]": {"carried_in_r²SCAN_by": "the Ru vacancy", "activation_energy_eV": {"r²SCAN": 2.99, "PBEsol": 3.35, "RPBE": 2.78}}, "easiest_direction_less_the_perfect_crystal_eV": {"r²SCAN": -2.28, "PBEsol": -2.22, "RPBE": -2.13}, "agreement": "The methods agree on the sign. In r²SCAN, PBEsol and RPBE the activation energy is lower along the interface. They span 0.15 eV, or 7% of the largest.", "log10_rates": {"about": "The common logarithm of (kT/h) exp(−E/kT), per second, with that activation energy as E. The prefactor is assumed, and entropies and correlation are left out, so it may be off by a few powers of ten.", "at_100_C": {"easiest direction": {"r²SCAN": -27.5, "PBEsol": -32.4, "RPBE": -24.7, "spread": 7.7}, "perfect crystal": {"r²SCAN": -58.3, "PBEsol": -62.3, "RPBE": -53.4, "spread": 8.9}}, "at_400_C": {"easiest direction": {"r²SCAN": -9.2, "PBEsol": -11.9, "RPBE": -7.7, "spread": 4.2}, "perfect crystal": {"r²SCAN": -26.3, "PBEsol": -28.6, "RPBE": -23.6, "spread": 5.0}}}}, "structures": {"of": "the Ru vacancy, at the interface, relaxed in r²SCAN", "cell_A": [[13.5215, 0.0, 0.0], [-6.7608, 11.71, 0.0], [0.0, 0.0, 24.551]], "interface_at_z_A": 12.28, "symbols": "Si Si Si N N N N Si Si Si N N N N Si Si Si N N N N Si Si Si N N N N Si Si Si N N N N Si Si Si N N N N Ru Ru Ru Ru Ru Ru Ru Ru Ru Ru Ru Ru Ru Ru Ru Ru Ru Ru Ru Ru Ru Ru Ru Ru Ru Si Si Si N N N N Si Si Si N N N N Si Si Si N N N N Si Si Si N N N N Si Si Si N N N N Si Si Si N N N N Si Si Si N N N N Si Si Si N N N N Si Si Si N N N N Si Si Si N N N N Si Si Si N N N N Si Si Si N N N N Si Si Si N N N N Si Si Si N N N N Si Si Si N N N N Si Si Si N N N N Si Si Si N N N N Si Si Si N N N N Ru Ru Ru Ru Ru Ru Ru Ru Ru Ru Ru Ru Ru Ru Ru Ru Ru Ru Ru Ru Ru Ru Ru Ru Ru Ru Ru Ru Ru Ru Ru Ru Ru Ru Ru Ru Ru Ru Ru Ru Ru Ru Ru Ru Ru Ru Ru Ru Ru Ru Ru Ru Ru Ru Ru Ru Ru Ru Ru Ru Ru Ru Ru Ru Ru Ru Ru Ru Ru Ru Ru Ru Ru Ru Ru Ru Ru Ru Ru Ru Ru Ru Ru Ru Ru Ru Ru Ru Ru Ru Ru Ru Ru Ru Ru Ru Ru Ru Ru Ru Ru Ru Ru Ru Ru Ru Ru Ru Ru Ru Ru Ru Ru Ru Ru Ru Ru Ru Ru Ru Ru Ru Ru Ru", "lowest_form_A": [[5.56, 6.4, 21.94], [5.19, 9.4, 21.88], [2.72, 7.6, 21.95], [4.49, 7.79, 22.01], [11.28, 1.07, 21.82], [6.95, 1.43, 21.82], [2.04, 9.21, 21.82], [-1.22, 10.32, 21.88], [5.22, 1.65, 21.95], [-4.0, 11.5, 21.94], [4.5, 0.03, 22.01], [4.53, 5.0, 21.82], [0.17, 5.33, 21.82], [2.06, 1.39, 21.82], [-1.19, 2.46, 21.95], [-1.56, 5.52, 21.94], [9.54, 3.7, 21.88], [-2.23, 3.9, 22.01], [-2.26, 8.89, 21.8], [6.95, 9.22, 21.8], [8.83, 5.32, 21.8], [7.97, 1.47, 23.22], [1.5, 10.07, 23.22], [10.8, 0.17, 23.22], [9.01, 0.0, 23.22], [2.04, 6.82, 23.37], [6.61, 6.43, 23.38], [4.72, 10.33, 23.2], [1.08, 5.34, 23.28], [1.6, 2.17, 23.28], [4.08, 4.2, 23.28], [2.25, 3.9, 23.21], [-4.5, 10.58, 23.38], [-0.18, 10.26, 23.2], [4.88, 2.63, 23.37], [7.9, 9.18, 23.23], [8.38, 6.16, 23.23], [-2.76, 8.08, 23.23], [-4.51, 7.81, 23.18], [8.97, 2.83, 23.2], [-0.17, 2.26, 23.37], [-2.11, 6.41, 23.38], [4.95, 10.17, 0.68], [10.39, 0.82, 0.84], [9.0, 3.11, 0.68], [7.59, 5.4, 0.71], [6.31, 7.77, 0.62], [-5.88, 10.24, 0.71], [-0.46, 0.89, 0.66], [-1.81, 3.14, 0.74], [-3.13, 5.49, 0.62], [-4.51, 7.81, 0.79], [-3.19, 10.16, 0.62], [2.24, 0.79, 0.64], [0.85, 3.18, 0.82], [-0.44, 5.47, 0.64], [-1.72, 7.78, 0.71], [-0.43, 10.15, 0.68], [4.94, 0.76, 0.74], [3.58, 3.05, 0.82], [2.33, 5.48, 0.82], [1.0, 7.76, 0.66], [2.27, 10.11, 0.84], [7.61, 0.78, 0.84], [6.22, 3.07, 0.66], [4.96, 5.45, 0.64], [3.63, 7.81, 0.74], [5.6, 6.35, 13.27], [5.11, 9.45, 13.1], [2.74, 7.5, 13.34], [4.49, 7.74, 13.19], [11.27, 1.2, 13.3], [6.8, 1.36, 13.32], [2.09, 9.08, 13.33], [-1.18, 10.14, 13.32], [5.09, 1.53, 13.33], [-4.07, 11.44, 13.27], [-2.27, 11.55, 13.36], [4.54, 4.96, 13.23], [0.12, 5.28, 13.23], [2.1, 1.38, 13.22], [-1.24, 2.6, 13.32], [-1.62, 5.58, 13.29], [9.35, 3.7, 13.3], [11.11, 3.96, 13.36], [-2.2, 8.76, 13.23], [6.87, 9.3, 13.14], [8.64, 5.27, 13.21], [7.9, 1.37, 14.63], [1.56, 10.05, 14.64], [10.75, 0.2, 14.59], [8.99, -0.02, 14.54], [2.21, 6.67, 14.75], [6.52, 6.38, 14.73], [4.68, 10.28, 14.61], [1.16, 5.26, 14.64], [1.54, 2.28, 14.61], [3.98, 4.08, 14.62], [2.23, 3.88, 14.52], [-4.58, 10.63, 14.71], [-0.19, 10.21, 14.71], [4.64, 2.46, 14.73], [7.9, 9.23, 14.57], [8.24, 6.19, 14.62], [-2.81, 7.96, 14.64], [-4.57, 7.8, 14.54], [8.9, 2.81, 14.7], [-0.2, 2.5, 14.71], [-2.09, 6.38, 14.75], [5.5, 6.36, 16.13], [5.18, 9.41, 16.06], [2.71, 7.59, 16.15], [4.46, 7.79, 16.08], [11.26, 1.01, 16.08], [6.95, 1.4, 16.12], [2.01, 9.21, 16.12], [-1.24, 10.25, 16.12], [5.19, 1.59, 16.15], [-4.05, 11.5, 16.12], [4.48, -0.02, 16.1], [4.49, 4.92, 16.1], [0.19, 5.31, 16.11], [1.99, 1.41, 16.09], [-1.23, 2.44, 16.13], [-1.57, 5.49, 16.15], [9.47, 3.7, 16.11], [11.23, 3.87, 16.1], [-2.29, 8.83, 16.09], [6.94, 9.23, 16.06], [8.75, 5.32, 16.08], [7.95, 1.41, 17.54], [1.52, 10.08, 17.54], [10.76, 0.17, 17.52], [8.99, -0.02, 17.52], [2.22, 6.75, 17.59], [6.51, 6.35, 17.57], [4.72, 10.27, 17.52], [1.19, 5.31, 17.54], [1.52, 2.27, 17.53], [3.99, 4.08, 17.54], [2.23, 3.89, 17.52], [-4.55, 10.66, 17.56], [-0.24, 10.25, 17.55], [4.72, 2.46, 17.58], [7.94, 9.22, 17.5], [8.27, 6.18, 17.52], [-2.78, 7.98, 17.53], [-4.54, 7.79, 17.5], [8.97, 2.85, 17.55], [-0.24, 2.44, 17.57], [-2.04, 6.37, 17.58], [5.53, 6.37, 19.02], [5.2, 9.41, 18.97], [2.73, 7.6, 19.02], [4.49, 7.79, 19.02], [11.27, 1.02, 18.96], [6.97, 1.44, 18.98], [2.0, 9.22, 18.98], [-1.23, 10.27, 18.99], [5.2, 1.61, 19.03], [-4.03, 11.51, 19.01], [4.49, -0.01, 19.02], [4.51, 4.93, 18.98], [0.21, 5.34, 18.99], [2.0, 1.41, 18.98], [-1.22, 2.46, 19.02], [-1.55, 5.51, 19.02], [9.5, 3.71, 18.98], [-2.27, 3.89, 19.02], [-2.26, 8.83, 18.96], [6.97, 9.24, 18.95], [8.76, 5.32, 18.96], [7.97, 1.43, 20.41], [1.52, 10.09, 20.41], [10.77, 0.18, 20.4], [9.01, -0.0, 20.44], [2.23, 6.76, 20.47], [6.53, 6.37, 20.46], [4.73, 10.27, 20.41], [1.2, 5.33, 20.42], [1.53, 2.28, 20.41], [4.0, 4.09, 20.42], [2.25, 3.9, 20.44], [-4.52, 10.66, 20.46], [-0.24, 10.28, 20.42], [4.73, 2.48, 20.47], [7.96, 9.23, 20.39], [8.29, 6.19, 20.39], [-2.76, 7.99, 20.4], [-4.52, 7.8, 20.41], [9.01, 2.86, 20.42], [-0.23, 2.46, 20.46], [-2.04, 6.38, 20.47], [3.64, 10.95, 2.87], [9.0, 1.59, 2.87], [7.66, 3.9, 2.77], [6.32, 6.28, 2.85], [4.99, 8.61, 2.75], [6.31, 10.95, 2.76], [11.74, 1.58, 2.79], [10.35, 3.93, 2.74], [9.02, 6.21, 2.76], [7.63, 8.62, 2.76], [-4.48, 10.92, 2.85], [0.92, 1.55, 2.78], [-0.48, 3.94, 2.81], [-1.82, 6.24, 2.85], [-3.11, 8.61, 2.76], [-1.8, 10.91, 2.74], [3.6, 1.52, 2.81], [2.26, 3.91, 2.82], [0.89, 6.25, 2.78], [-0.42, 8.59, 2.77], [0.91, 10.91, 2.87], [6.3, 1.58, 2.79], [4.97, 3.94, 2.78], [3.67, 6.27, 2.81], [2.26, 8.57, 2.79], [4.99, 10.15, 4.93], [10.38, 0.81, 4.94], [9.03, 3.15, 4.93], [7.68, 5.47, 4.91], [6.32, 7.83, 4.92], [7.66, 10.16, 4.93], [-0.44, 0.8, 4.93], [11.72, 3.13, 4.94], [10.37, 5.46, 4.93], [-4.49, 7.82, 4.91], [-3.13, 10.16, 4.92], [2.26, 0.79, 4.92], [0.9, 3.13, 4.93], [-0.44, 5.48, 4.91], [-1.78, 7.82, 4.91], [-0.46, 10.15, 4.93], [4.97, 0.78, 4.94], [3.63, 3.13, 4.94], [2.27, 5.49, 4.94], [0.92, 7.82, 4.93], [2.28, 10.14, 4.96], [7.66, 0.79, 4.94], [6.32, 3.13, 4.93], [4.98, 5.48, 4.93], [3.62, 7.83, 4.94], [3.63, 10.94, 7.11], [9.05, 1.58, 7.1], [7.7, 3.92, 7.08], [6.34, 6.26, 7.1], [4.96, 8.61, 7.09], [6.32, 10.94, 7.07], [11.76, 1.57, 7.11], [10.4, 3.9, 7.07], [9.05, 6.27, 7.06], [7.7, 8.59, 7.04], [-4.49, 10.95, 7.09], [0.92, 1.59, 7.1], [-0.41, 3.91, 7.1], [-1.77, 6.27, 7.08], [-3.15, 8.6, 7.04], [-1.77, 10.96, 7.07], [3.64, 1.6, 7.1], [2.28, 3.93, 7.06], [0.94, 6.27, 7.1], [-0.42, 8.62, 7.07], [0.92, 10.96, 7.1], [6.34, 1.6, 7.1], [4.98, 3.93, 7.1], [3.61, 6.28, 7.12], [2.27, 8.6, 7.11], [4.98, 10.12, 9.23], [10.41, 0.8, 9.21], [9.04, 3.13, 9.22], [7.77, 5.47, 9.16], [6.32, 7.87, 9.16], [7.64, 10.11, 9.17], [-0.39, 0.76, 9.25], [-1.71, 3.1, 9.22], [10.39, 5.48, 9.15], [-4.47, 7.82, 9.22], [-3.12, 10.15, 9.15], [2.28, 0.84, 9.16], [0.94, 3.13, 9.28], [-0.39, 5.48, 9.17], [-1.8, 7.89, 9.15], [-0.42, 10.18, 9.22], [4.99, 0.88, 9.22], [3.67, 3.17, 9.28], [2.27, 5.53, 9.3], [0.89, 7.82, 9.25], [2.27, 10.17, 9.24], [7.69, 0.82, 9.23], [6.36, 3.19, 9.25], [4.97, 5.49, 9.19], [3.63, 7.86, 9.28], [3.61, 10.92, 11.3], [9.09, 1.5, 11.29], [7.7, 4.05, 11.36], [6.4, 6.31, 11.11], [6.41, 10.83, 11.35], [11.77, 1.42, 11.28], [10.54, 3.92, 11.22], [9.1, 6.21, 11.31], [7.64, 8.59, 11.3], [-4.48, 10.91, 11.09], [0.99, 1.52, 11.35], [-0.31, 3.93, 11.4], [-1.8, 6.3, 11.12], [-3.12, 8.66, 11.31], [-1.85, 11.07, 11.23], [3.58, 1.68, 11.39], [2.31, 3.98, 11.29], [0.85, 6.26, 11.4], [-0.52, 8.6, 11.32], [0.95, 11.02, 11.28], [6.46, 1.67, 11.3], [5.0, 4.02, 11.37], [3.64, 6.31, 11.42], [2.1, 8.7, 11.3]], "top_of_the_easiest_route_A": [[5.56, 6.4, 21.94], [5.19, 9.4, 21.88], [2.72, 7.6, 21.95], [4.49, 7.79, 22.01], [11.28, 1.07, 21.82], [6.95, 1.43, 21.82], [2.04, 9.21, 21.82], [-1.22, 10.32, 21.88], [5.22, 1.65, 21.95], [-4.0, 11.5, 21.94], [4.5, 0.03, 22.01], [4.53, 5.0, 21.82], [0.17, 5.33, 21.82], [2.06, 1.39, 21.82], [-1.19, 2.46, 21.95], [-1.56, 5.52, 21.94], [9.54, 3.7, 21.88], [-2.23, 3.9, 22.01], [-2.26, 8.89, 21.8], [6.95, 9.22, 21.8], [8.83, 5.32, 21.8], [7.97, 1.47, 23.22], [1.5, 10.07, 23.22], [10.8, 0.17, 23.22], [9.01, 0.0, 23.22], [2.04, 6.82, 23.37], [6.61, 6.43, 23.38], [4.72, 10.33, 23.2], [1.08, 5.34, 23.28], [1.6, 2.17, 23.28], [4.08, 4.2, 23.28], [2.25, 3.9, 23.21], [-4.5, 10.58, 23.38], [-0.18, 10.26, 23.2], [4.88, 2.63, 23.37], [7.9, 9.18, 23.23], [8.38, 6.16, 23.23], [-2.76, 8.08, 23.23], [-4.51, 7.81, 23.18], [8.97, 2.83, 23.2], [-0.17, 2.26, 23.37], [-2.11, 6.41, 23.38], [4.95, 10.17, 0.68], [10.39, 0.82, 0.84], [9.0, 3.11, 0.68], [7.59, 5.4, 0.71], [6.31, 7.77, 0.62], [-5.88, 10.24, 0.71], [-0.46, 0.89, 0.66], [-1.81, 3.14, 0.74], [-3.13, 5.49, 0.62], [-4.51, 7.81, 0.79], [-3.19, 10.16, 0.62], [2.24, 0.79, 0.64], [0.85, 3.18, 0.82], [-0.44, 5.47, 0.64], [-1.72, 7.78, 0.71], [-0.43, 10.15, 0.68], [4.94, 0.76, 0.74], [3.58, 3.05, 0.82], [2.33, 5.48, 0.82], [1.0, 7.76, 0.66], [2.27, 10.11, 0.84], [7.61, 0.78, 0.84], [6.22, 3.07, 0.66], [4.96, 5.45, 0.64], [3.63, 7.81, 0.74], [5.61, 6.28, 13.29], [5.26, 9.34, 13.26], [2.76, 7.48, 13.36], [4.52, 7.68, 13.33], [11.32, 1.15, 13.28], [6.82, 1.32, 13.31], [2.09, 9.05, 13.35], [-1.16, 10.13, 13.32], [5.1, 1.5, 13.34], [-4.06, 11.42, 13.28], [-2.26, 11.52, 13.36], [4.55, 4.9, 13.24], [0.15, 5.25, 13.23], [2.11, 1.37, 13.22], [-1.22, 2.56, 13.3], [-1.59, 5.55, 13.28], [9.37, 3.67, 13.29], [11.14, 3.93, 13.35], [-2.16, 8.74, 13.22], [6.97, 9.21, 13.23], [8.67, 5.24, 13.21], [7.92, 1.34, 14.62], [1.58, 10.03, 14.65], [10.78, 0.16, 14.58], [9.02, -0.05, 14.53], [2.22, 6.64, 14.76], [6.55, 6.33, 14.75], [4.74, 10.25, 14.66], [1.18, 5.24, 14.64], [1.56, 2.25, 14.62], [3.99, 4.04, 14.64], [2.25, 3.86, 14.53], [-4.54, 10.6, 14.73], [-0.17, 10.2, 14.72], [4.66, 2.43, 14.74], [7.97, 9.18, 14.64], [8.28, 6.16, 14.63], [-2.75, 7.93, 14.64], [-4.5, 7.76, 14.58], [8.92, 2.79, 14.7], [-0.18, 2.47, 14.71], [-2.04, 6.35, 14.75], [5.53, 6.34, 16.14], [5.22, 9.39, 16.11], [2.73, 7.57, 16.16], [4.49, 7.77, 16.12], [11.28, 0.99, 16.08], [6.97, 1.38, 16.11], [2.03, 9.19, 16.13], [-1.22, 10.24, 16.12], [5.22, 1.57, 16.15], [-4.02, 11.49, 16.14], [4.5, -0.04, 16.12], [4.5, 4.89, 16.1], [0.21, 5.28, 16.11], [2.01, 1.39, 16.09], [-1.22, 2.42, 16.12], [-1.55, 5.46, 16.15], [9.49, 3.67, 16.11], [11.25, 3.84, 16.1], [-2.25, 8.81, 16.09], [6.98, 9.2, 16.1], [8.78, 5.29, 16.09], [7.96, 1.39, 17.54], [1.54, 10.06, 17.54], [10.77, 0.16, 17.52], [9.01, -0.03, 17.52], [2.23, 6.74, 17.6], [6.53, 6.33, 17.58], [4.74, 10.26, 17.54], [1.2, 5.3, 17.55], [1.53, 2.25, 17.53], [4.0, 4.06, 17.55], [2.25, 3.87, 17.53], [-4.53, 10.65, 17.58], [-0.23, 10.23, 17.56], [4.74, 2.45, 17.58], [7.97, 9.2, 17.53], [8.29, 6.16, 17.52], [-2.76, 7.96, 17.53], [-4.51, 7.78, 17.52], [8.99, 2.84, 17.55], [-0.23, 2.42, 17.57], [-2.02, 6.35, 17.58], [5.54, 6.36, 19.02], [5.22, 9.4, 18.99], [2.74, 7.6, 19.03], [4.5, 7.78, 19.03], [11.28, 1.01, 18.96], [6.98, 1.43, 18.98], [2.01, 9.2, 18.99], [-1.22, 10.26, 18.99], [5.22, 1.6, 19.03], [-4.02, 11.5, 19.02], [4.5, -0.02, 19.03], [4.52, 4.92, 18.98], [0.22, 5.33, 18.99], [2.01, 1.4, 18.98], [-1.21, 2.45, 19.02], [-1.54, 5.5, 19.03], [9.51, 3.69, 18.99], [-2.26, 3.88, 19.03], [-2.24, 8.82, 18.96], [6.98, 9.23, 18.97], [8.77, 5.3, 18.97], [7.98, 1.43, 20.41], [1.53, 10.09, 20.41], [10.78, 0.17, 20.4], [9.01, -0.01, 20.44], [2.24, 6.75, 20.48], [6.54, 6.36, 20.46], [4.73, 10.26, 20.42], [1.21, 5.32, 20.42], [1.53, 2.28, 20.41], [4.01, 4.08, 20.42], [2.25, 3.89, 20.44], [-4.51, 10.66, 20.47], [-0.23, 10.27, 20.42], [4.73, 2.48, 20.47], [7.97, 9.22, 20.4], [8.29, 6.18, 20.39], [-2.76, 7.98, 20.4], [-4.51, 7.8, 20.42], [9.02, 2.86, 20.42], [-0.22, 2.45, 20.46], [-2.03, 6.37, 20.47], [3.63, 10.95, 2.87], [8.99, 1.59, 2.86], [7.65, 3.9, 2.77], [6.32, 6.28, 2.84], [4.98, 8.61, 2.74], [6.3, 10.96, 2.76], [11.74, 1.59, 2.78], [10.34, 3.93, 2.74], [9.02, 6.21, 2.76], [7.63, 8.62, 2.76], [-4.48, 10.93, 2.84], [0.92, 1.55, 2.78], [-0.49, 3.95, 2.81], [-1.82, 6.25, 2.84], [-3.11, 8.62, 2.76], [-1.8, 10.91, 2.74], [3.6, 1.52, 2.81], [2.26, 3.92, 2.82], [0.88, 6.26, 2.78], [-0.43, 8.6, 2.77], [0.9, 10.91, 2.86], [6.3, 1.58, 2.79], [4.97, 3.94, 2.78], [3.66, 6.28, 2.81], [2.26, 8.57, 2.79], [4.98, 10.16, 4.92], [10.37, 0.82, 4.92], [9.02, 3.16, 4.92], [7.67, 5.48, 4.91], [6.31, 7.84, 4.91], [7.67, 10.16, 4.91], [-0.45, 0.81, 4.92], [11.71, 3.14, 4.93], [10.36, 5.47, 4.93], [-4.5, 7.83, 4.9], [-3.14, 10.17, 4.92], [2.26, 0.8, 4.91], [0.9, 3.14, 4.93], [-0.45, 5.49, 4.91], [-1.8, 7.83, 4.91], [-0.46, 10.16, 4.93], [4.97, 0.79, 4.94], [3.62, 3.14, 4.93], [2.26, 5.5, 4.93], [0.9, 7.82, 4.93], [2.26, 10.15, 4.94], [7.65, 0.8, 4.94], [6.31, 3.14, 4.93], [4.97, 5.49, 4.92], [3.61, 7.84, 4.95], [3.6, 10.97, 7.08], [9.03, 1.59, 7.08], [7.68, 3.93, 7.07], [6.32, 6.28, 7.1], [4.95, 8.62, 7.07], [6.35, 10.98, 7.0], [11.74, 1.58, 7.08], [10.38, 3.92, 7.08], [9.03, 6.28, 7.05], [7.68, 8.6, 7.04], [-4.5, 10.96, 7.08], [0.91, 1.61, 7.09], [-0.42, 3.92, 7.1], [-1.79, 6.28, 7.08], [-3.17, 8.61, 7.04], [-1.78, 10.97, 7.07], [3.62, 1.62, 7.1], [2.27, 3.95, 7.05], [0.92, 6.28, 7.1], [-0.45, 8.63, 7.08], [0.91, 10.96, 7.09], [6.32, 1.61, 7.1], [4.96, 3.94, 7.1], [3.6, 6.29, 7.1], [2.24, 8.61, 7.11], [4.99, 10.22, 9.1], [10.36, 0.78, 9.18], [9.02, 3.15, 9.22], [7.74, 5.49, 9.15], [6.29, 7.89, 9.16], [7.64, 10.13, 9.15], [-0.42, 0.8, 9.23], [-1.74, 3.11, 9.21], [10.37, 5.5, 9.15], [-4.51, 7.83, 9.22], [-3.14, 10.17, 9.14], [2.27, 0.85, 9.15], [0.93, 3.15, 9.28], [-0.42, 5.48, 9.17], [-1.84, 7.9, 9.15], [-0.43, 10.19, 9.23], [4.96, 0.89, 9.22], [3.64, 3.19, 9.27], [2.26, 5.55, 9.3], [0.83, 7.82, 9.25], [2.26, 10.2, 9.24], [7.67, 0.83, 9.22], [6.33, 3.2, 9.24], [4.95, 5.51, 9.18], [3.57, 7.88, 9.29], [4.19, 9.59, 11.22], [9.04, 1.56, 11.26], [7.69, 4.04, 11.32], [6.38, 6.32, 11.12], [6.44, 10.94, 11.26], [11.66, 1.36, 11.26], [10.52, 3.93, 11.22], [9.06, 6.21, 11.32], [7.6, 8.63, 11.3], [-4.5, 10.93, 11.09], [0.99, 1.54, 11.35], [-0.35, 3.87, 11.39], [-1.84, 6.3, 11.12], [-3.17, 8.66, 11.3], [-1.86, 11.07, 11.22], [3.56, 1.7, 11.41], [2.29, 4.0, 11.28], [0.82, 6.24, 11.41], [-0.61, 8.59, 11.37], [0.92, 11.07, 11.3], [6.4, 1.69, 11.28], [4.97, 4.03, 11.36], [3.61, 6.34, 11.4], [1.96, 8.69, 11.33]]}, "run_times": ["search for forms and paths on the learned potential PET-MAD, 4 runs (97 to 319 atoms): 35 to 16,152 s each on 16 vCPUs (AMD EPYC).", "r²SCAN relaxations of forms, paths and saddles in the DFT code, 54 runs (317 to 319 atoms): 251 to 14,382 s each on 16 vCPUs (AMD EPYC, AMD EPYC 9755, Intel Xeon, Intel Xeon 6975P-C).", "search for forms and paths on the learned potential PET-MAD, 43 runs (95 to 319 atoms): 2 to 10,798 s each on 8 vCPUs (AMD EPYC, Intel Xeon).", "r²SCAN single point, with a search for lower electronic states, in the DFT code, 13 runs (317 to 318 atoms): 98 to 151 s each on one H200.", "PBEsol stresses of the perfect crystal, for its lattice, in the DFT code (2 atoms): 13 s on 16 vCPUs (AMD EPYC).", "PBEsol single point, with a search for lower electronic states, in the DFT code, 4 runs (317 to 318 atoms): 57 to 62 s each on one H200.", "RPBE stresses of the perfect crystal, for its lattice, in the DFT code (2 atoms): 13 s on 16 vCPUs (AMD EPYC).", "RPBE single point, with a search for lower electronic states, in the DFT code, 4 runs (317 to 318 atoms): 57 to 68 s each on one H200.", "r²SCAN single point, with a search for lower electronic states, in the DFT code, 13 runs (319 atoms): 100 to 152 s each on one H100.", "PBEsol single point, with a search for lower electronic states, in the DFT code, 3 runs (319 atoms): 53 to 58 s each on one H100.", "RPBE single point, with a search for lower electronic states, in the DFT code, 3 runs (319 atoms): 60 to 74 s each on one H100.", "r²SCAN relaxations of forms, paths and saddles in the DFT code, 23 runs (95 to 97 atoms): 201 to 7,028 s each on 8 vCPUs (AMD EPYC, AMD EPYC 9755, Intel Xeon).", "r²SCAN single point, with a search for lower electronic states, in the DFT code, 6 runs (95 to 97 atoms): 584 to 908 s each on 8 vCPUs (AMD EPYC, Intel Xeon).", "PBEsol single point, with a search for lower electronic states, in the DFT code, 4 runs (95 to 97 atoms): 355 to 744 s each on 8 vCPUs (AMD EPYC, Intel Xeon).", "RPBE single point, with a search for lower electronic states, in the DFT code, 4 runs (95 to 97 atoms): 338 to 763 s each on 8 vCPUs (AMD EPYC, Intel Xeon)."]}